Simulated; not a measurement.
{"series": "Mo clusters on Ir(111)", "what_changes": "the number of atoms", "about": "These values are gathered from the members' own records, and the series may have further members that aren't given here. A pair of members is compared in the methods that have both. The methods disagree on it if two put it in opposite orders, each by more than any stated margin, and it's otherwise too close to tell if one is within that margin. Signs are counted likewise. A percentage is null where the mean size is within the margin. Agreement between methods doesn't show that they're right.", "quantities": [{"quantity": "binding of the last atom, against a lone adatom, in eV", "methods_and_checks": ["Slab DFT in our DFT code, on the lowest flat and heaped clusters that a search with learned potentials and DFT found. Each semilocal method relaxed those, and any hybrid's or VASP's values are single points. A positive binding is a gain. One that breaks or much stretches a bond of the slab counts as reacted, and is used only where no other was found, or where most clusters react. A cluster is heaped if an atom sits on top of others, or stands over 1.2 Å above one and clearly further from the slab, so an upright one counts. Any other is called flat, and can be tilted, puckered or even three-dimensional. Either may be a saddle. This method missed our own marks against measurements. In r²SCAN+rVV10, dimers' binding on metals had a median error of 47% (0.09 eV; always guessing the measured median gives 34%), too strong in 6 of 14, with the right sign in 10 of 11 changes over 0.1 eV. Lone atoms' binding, nearly all on metals, had a median error of 26% (0.53 eV; always guessing the measured median gives 15%), too strong in 21 of 26, with the right sign in 48 of 62 changes over 0.1 eV. Whether the flat cluster of six is the lower gave the observed wetting in 50 of 59 pairs, and wrongly said 'wets' in 9 and 'does not wet' in 0, while guessing that metals alone are wetted gets 50. No nitride, silica or passivated face was among these. The search can miss a form's lowest cluster, and the slab, its mesh or a sheet's cell can be too small. A search of twice the effort from another seed, on 25 random pairs whose surface mostly stays intact, ended over 0.1 eV lower for 8 of 129 structures and as much higher for 1 (by at most 1.2 eV, or 11% of that one's binding against free atoms). It found 6 forms that the first hadn't, and missed 3. With a denser mesh (and a metal one layer thicker) or a wider sheet, the binding per atom of 12 clusters of four against free atoms moved by at most 0.09 eV (2%). Heaped less flat moved by at most 0.11 eV (10% of its mean size), but for one case whose new search missed the lowest heap, by 2.0 eV."], "members": [{"member": "2 atoms", "r²SCAN+rVV10": -0.13, "RPBE": -0.13, "PBEsol": -0.04}, {"member": "3 atoms", "r²SCAN+rVV10": 1.09, "RPBE": 1.0, "PBEsol": 1.18}, {"member": "4 atoms", "note": "Its own record lists doubts.", "r²SCAN+rVV10": 0.16, "RPBE": 0.1, "PBEsol": 0.3}, {"member": "5 atoms", "note": "Its own record lists doubts.", "r²SCAN+rVV10": 0.61, "RPBE": 0.54, "PBEsol": 0.7}, {"member": "6 atoms", "note": "Its own record lists doubts.", "r²SCAN+rVV10": 0.28, "RPBE": 0.18, "PBEsol": 0.37}], "agreement": {"margin": 0.05, "all methods": {"on_each_member's_sign": {"agree": 4, "disagree": 0, "too_close_to_tell": 1}, "on_each_pair's_order": {"agree": 10, "disagree": 0}}, "RPBE against r²SCAN+rVV10": {"on_each_member's_sign": {"agree": 5, "disagree": 0}, "on_each_pair's_order": {"agree": 10, "disagree": 0}, "mean_difference": -0.064, "mean_absolute_difference_as_percent_of_the_mean_size": 14.1, "mean_absolute_difference_in_changes_between_members_as_percent_of_their_mean_size": 8.0}, "PBEsol against r²SCAN+rVV10": {"on_each_member's_sign": {"agree": 4, "disagree": 0, "too_close_to_tell": 1}, "on_each_pair's_order": {"agree": 10, "disagree": 0}, "mean_difference": 0.1, "mean_absolute_difference_as_percent_of_the_mean_size": 22.0, "mean_absolute_difference_in_changes_between_members_as_percent_of_their_mean_size": 3.5}}}, {"quantity": "energy per atom over the bulk metal, in eV", "methods_and_checks": ["Slab DFT in our DFT code, on the lowest flat and heaped clusters that a search with learned potentials and DFT found. Each semilocal method relaxed those, and any hybrid's or VASP's values are single points. A positive binding is a gain. One that breaks or much stretches a bond of the slab counts as reacted, and is used only where no other was found, or where most clusters react. A cluster is heaped if an atom sits on top of others, or stands over 1.2 Å above one and clearly further from the slab, so an upright one counts. Any other is called flat, and can be tilted, puckered or even three-dimensional. Either may be a saddle. This method missed our own marks against measurements. In r²SCAN+rVV10, dimers' binding on metals had a median error of 47% (0.09 eV; always guessing the measured median gives 34%), too strong in 6 of 14, with the right sign in 10 of 11 changes over 0.1 eV. Lone atoms' binding, nearly all on metals, had a median error of 26% (0.53 eV; always guessing the measured median gives 15%), too strong in 21 of 26, with the right sign in 48 of 62 changes over 0.1 eV. Whether the flat cluster of six is the lower gave the observed wetting in 50 of 59 pairs, and wrongly said 'wets' in 9 and 'does not wet' in 0, while guessing that metals alone are wetted gets 50. No nitride, silica or passivated face was among these. The search can miss a form's lowest cluster, and the slab, its mesh or a sheet's cell can be too small. A search of twice the effort from another seed, on 25 random pairs whose surface mostly stays intact, ended over 0.1 eV lower for 8 of 129 structures and as much higher for 1 (by at most 1.2 eV, or 11% of that one's binding against free atoms). It found 6 forms that the first hadn't, and missed 3. With a denser mesh (and a metal one layer thicker) or a wider sheet, the binding per atom of 12 clusters of four against free atoms moved by at most 0.09 eV (2%). Heaped less flat moved by at most 0.11 eV (10% of its mean size), but for one case whose new search missed the lowest heap, by 2.0 eV."], "members": [{"member": "2 atoms", "r²SCAN+rVV10": 1.22, "RPBE": 1.13, "PBEsol": 1.3}, {"member": "3 atoms", "r²SCAN+rVV10": 0.84, "RPBE": 0.77, "PBEsol": 0.9}, {"member": "4 atoms", "note": "Its own record lists doubts.", "r²SCAN+rVV10": 0.88, "RPBE": 0.82, "PBEsol": 0.92}, {"member": "5 atoms", "note": "Its own record lists doubts.", "r²SCAN+rVV10": 0.81, "RPBE": 0.76, "PBEsol": 0.85}, {"member": "6 atoms", "note": "Its own record lists doubts.", "r²SCAN+rVV10": 0.82, "RPBE": 0.78, "PBEsol": 0.86}], "agreement": {"margin": 0.04, "all methods": {"on_each_member's_sign": {"agree": 5, "disagree": 0}, "on_each_pair's_order": {"agree": 5, "disagree": 0, "too_close_to_tell": 5}}, "RPBE against r²SCAN+rVV10": {"on_each_member's_sign": {"agree": 5, "disagree": 0}, "on_each_pair's_order": {"agree": 5, "disagree": 0, "too_close_to_tell": 5}, "mean_difference": -0.062, "mean_absolute_difference_as_percent_of_the_mean_size": 6.8, "mean_absolute_difference_in_changes_between_members_as_percent_of_their_mean_size": 13.6}, "PBEsol against r²SCAN+rVV10": {"on_each_member's_sign": {"agree": 5, "disagree": 0}, "on_each_pair's_order": {"agree": 6, "disagree": 0, "too_close_to_tell": 4}, "mean_difference": 0.052, "mean_absolute_difference_as_percent_of_the_mean_size": 5.7, "mean_absolute_difference_in_changes_between_members_as_percent_of_their_mean_size": 11.4}}}, {"quantity": "heaped less flat, for the whole cluster (positive if flat is lower), in eV", "methods_and_checks": ["Slab DFT in our DFT code, on the lowest flat and heaped clusters that a search with learned potentials and DFT found. Each semilocal method relaxed those, and any hybrid's or VASP's values are single points. A positive binding is a gain. One that breaks or much stretches a bond of the slab counts as reacted, and is used only where no other was found, or where most clusters react. A cluster is heaped if an atom sits on top of others, or stands over 1.2 Å above one and clearly further from the slab, so an upright one counts. Any other is called flat, and can be tilted, puckered or even three-dimensional. Either may be a saddle. This method missed our own marks against measurements. In r²SCAN+rVV10, dimers' binding on metals had a median error of 47% (0.09 eV; always guessing the measured median gives 34%), too strong in 6 of 14, with the right sign in 10 of 11 changes over 0.1 eV. Lone atoms' binding, nearly all on metals, had a median error of 26% (0.53 eV; always guessing the measured median gives 15%), too strong in 21 of 26, with the right sign in 48 of 62 changes over 0.1 eV. Whether the flat cluster of six is the lower gave the observed wetting in 50 of 59 pairs, and wrongly said 'wets' in 9 and 'does not wet' in 0, while guessing that metals alone are wetted gets 50. No nitride, silica or passivated face was among these. The search can miss a form's lowest cluster, and the slab, its mesh or a sheet's cell can be too small. A search of twice the effort from another seed, on 25 random pairs whose surface mostly stays intact, ended over 0.1 eV lower for 8 of 129 structures and as much higher for 1 (by at most 1.2 eV, or 11% of that one's binding against free atoms). It found 6 forms that the first hadn't, and missed 3. With a denser mesh (and a metal one layer thicker) or a wider sheet, the binding per atom of 12 clusters of four against free atoms moved by at most 0.09 eV (2%). Heaped less flat moved by at most 0.11 eV (10% of its mean size), but for one case whose new search missed the lowest heap, by 2.0 eV."], "members": [{"member": "4 atoms", "note": "Its own record lists doubts.", "r²SCAN+rVV10": 1.61, "RPBE": 1.24, "PBEsol": 1.61}, {"member": "5 atoms", "note": "Its own record lists doubts.", "r²SCAN+rVV10": 1.42, "RPBE": 1.15, "PBEsol": 1.42}, {"member": "6 atoms", "note": "Its own record lists doubts.", "r²SCAN+rVV10": 0.83, "RPBE": 0.55, "PBEsol": 0.82}], "agreement": {"margin": 0.05, "all methods": {"on_each_member's_sign": {"agree": 3, "disagree": 0}, "on_each_pair's_order": {"agree": 3, "disagree": 0}}, "RPBE against r²SCAN+rVV10": {"on_each_member's_sign": {"agree": 3, "disagree": 0}, "on_each_pair's_order": {"agree": 3, "disagree": 0}, "mean_difference": -0.307, "mean_absolute_difference_as_percent_of_the_mean_size": 23.8, "mean_absolute_difference_in_changes_between_members_as_percent_of_their_mean_size": 12.8}, "PBEsol against r²SCAN+rVV10": {"on_each_member's_sign": {"agree": 3, "disagree": 0}, "on_each_pair's_order": {"agree": 3, "disagree": 0}, "mean_difference": -0.00333, "mean_absolute_difference_as_percent_of_the_mean_size": 0.3, "mean_absolute_difference_in_changes_between_members_as_percent_of_their_mean_size": 1.3}}}]}